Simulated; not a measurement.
{"material": "R-3m KPrTe₂(10-14) on Pnma Ca₂Sn(100)", "family": "junctions of semiconductors and insulators", "design": {"substrate": "Ca2Sn", "film": "KPrTe2", "fit": 1}, "method": "One abrupt interface between two stoichiometric slabs in vacuum, at 0 K, with the film strained to the substrate. Indices are on the axes of each space group's standard setting. Each crystal was relaxed beforehand in r²SCAN+rVV10 in VASP. The learned potential PET-MAD ranked its faces and endings, and with D3 chose the arrangement, and but for magnetic metals and some other magnets set the film's thinning and inner displacements and each slab's far face, which DFT holds as they are. r²SCAN+rVV10 in our DFT code (PAW, 480 eV, dipole correction) relaxed up to 6 Å on each side of the interface, and the same atoms of each slab alone, for up to three pairs of endings. The values are those of the pair with the highest work of separation less the cost of its two cuts, which is the potential's less what the bare slabs gain in DFT. Band edges are those of the unstrained bulk crystals in HSE06, plus any spin–orbit shift from r²SCAN in VASP, lined up by the atoms' potentials in each slab's middle, and followed to the interface along any field there.", "check_against_measurements": {"summary": "The valence offsets were compared with published measurements on 103 pairs, whatever face was measured, and the conduction offsets on 40, many of them derived from measured gaps. They were 0.91 and 0.93 eV off (root mean square). Half of the valence offsets were within 0.38 eV, but 19 missed by over 1 eV, and the worst by 3.9 eV. Sorted afterwards, those with a face that is said to be made neutral by a partly filled plane, or with a warning of a field, did no better than predicting no change, and those with a gap of over 6 eV were about 1.2 eV off. The work and the dipole are unchecked. About a fifth of the library was added after this comparison: most of its magnets, ordered alloys and semimetals, every crystal of over 24 atoms, and those with Pr, Nd or a noble gas.", "properties": {"valence offset": {"bar": "missed, with a mean error in a change of 0.92 eV, against a bar of 0.35 and 1.76 for predicting no change", "least_change_taken_as_resolved": "0.95 eV"}, "conduction offset": {"bar": "missed, with a mean error in a change of 0.70 eV, against a bar of 0.35 and 1.42 for predicting no change", "least_change_taken_as_resolved": "0.95 eV"}}}, "warnings": ["The 4f electrons of Pr are held in the core, as for a trivalent atom, by pslibrary's PAW files with an added f projector that was set by agreement with VASP.", "In real KPrTe₂, 4f levels can lie inside this gap, which may then be narrower, and neither code has them.", "Nothing tests how far the two crystals would react in time, or whether this interface could be grown. Other faces, endings or oxygen contents can give very different values."], "caution": "Some of these results are doubtful; see the notes after them.", "substrate": {"formula": "Ca2Sn", "space_group": "Pnma", "lattice_lengths_A": [7.907, 5.04, 9.531], "face": "(100)", "cells_in_the_ending": 1, "outer_planes_before_relaxing": "Ca, Ca at 1.1 Å, Sn₂ at 1.8 Å, Ca at 2.5 Å", "on_the_relaxed_bare_face": "each element's outermost atom lies at a depth of 0.0 Å for Ca and 1.1 Å for Sn", "hse06_gap_eV": 0.38, "r2scan_rvv10_gap_without_spin_orbit_coupling_eV": 0.31, "spin_orbit_coupling_included": true, "bare_ionisation_energy_eV": 2.45, "bare_electron_affinity_eV": 2.07}, "film": {"formula": "KPrTe2", "space_group": "R-3m", "lattice_lengths_A": [4.626, 4.626, 24.361], "face": "(10-14)", "cells_in_the_ending": 1, "outer_planes_before_relaxing": "KPrTe₂, KPrTe₂ at 3.5 Å", "on_the_relaxed_bare_face": "each element's outermost atom lies at a depth of 0.0 Å for Te, 0.1 Å for K and 0.4 Å for Pr", "note": "The lattice lengths are the unstrained crystal's, and the bare levels the strained film's.", "hse06_gap_eV": 1.6, "r2scan_rvv10_gap_without_spin_orbit_coupling_eV": 1.53, "spin_orbit_coupling_included": true, "bare_ionisation_energy_eV": 4.76, "bare_electron_affinity_eV": 3.16}, "fit": "2 cells of KPrTe₂(10-14) on 2 of Ca₂Sn(100), with [1-210] along [001], in 96.1 Å² and 128 atoms; the film is strained by +3.7% and +3.0% in the plane and −1.0% along its normal", "values": {"valence_offset_eV": -1.7, "conduction_offset_eV": -0.47, "work_of_separation_J_per_m2": 0.8, "shortest_distance_across_A": 2.97, "interface_dipole_eV": 0.62, "alignment": "a broken gap (type III), with the lower conduction edge in KPrTe₂ and the higher valence edge in Ca₂Sn"}, "standard_errors": {"valence_offset_eV": 0.2, "conduction_offset_eV": 0.2, "interface_dipole_eV": 0.2}, "definitions": {"valence_offset_eV": "The film's valence edge less the substrate's.", "conduction_offset_eV": "The film's conduction edge less the substrate's.", "work_of_separation_J_per_m2": "The energy to part the interface into two relaxed slabs, with the film still strained.", "shortest_distance_across_A": "The shortest distance between an atom of the substrate and one of the film.", "interface_dipole_eV": "How far joining raises the film's levels against the substrate's, from where a common vacuum level puts them.", "standard_errors": "Rough allowances for tied endings, a field in a slab, charge in r²SCAN's bands or a semimetal's gap on the k-mesh. They aren't statistical, and leave out the method's own error."}, "search": ["the learned potential PET-MAD, with D3's dispersion, relaxed 32 placings, and has a work of separation of 0.86 J/m² for this one", "Ca₂Sn ends, before relaxing and in one cell of its face, in Ca, Ca at 1.1 Å, Sn₂ at 1.8 Å, Ca at 2.5 Å", "KPrTe₂ ends, before relaxing and in one cell of its face, in KPrTe₂, KPrTe₂ at 3.5 Å", "the potential has no spin, and was given La in place of Pr"], "other_endings": [], "bonding": "shortest distance across 2.97 Å (Te–Ca, the film's atom first); contacts within 1.17 times their covalent radii and 0.7 Å of both atoms' shortest: Te–Ca 4.2 per nm² at 2.97–3.10 Å, Pr–Sn 1.0 per nm² at 3.59 Å, K–Sn 1.0 per nm² at 3.96 Å", "structure": {"cell_A": [[0.0, 9.531, 0.0], [-10.081, 0.0, 0.0], [0.0, 0.0, 60.48]], "symbols": "Ca Ca Sn Sn Ca Ca Ca Ca Sn Sn Ca Ca Ca Ca Sn Sn Ca Ca Ca Ca Sn Sn Ca Ca Ca Ca Sn Sn Ca Ca Ca Ca Sn Sn Ca Ca Ca Ca Sn Sn Ca Ca Ca Ca Sn Sn Ca Ca Ca Ca Sn Sn Ca Ca Ca Ca Sn Sn Ca Ca Ca Ca Sn Sn Ca Ca Ca Ca Sn Sn Ca Ca Te K Pr Te Te K Pr Te Te K Pr Te Te K Pr Te Te K Pr Te Te K Pr Te Te K Pr Te Te K Pr Te Te K Pr Te Te K Pr Te Te K Pr Te Te K Pr Te Te K Pr Te Te K Pr Te", "substrate_atoms": 72, "positions_from_the_learned_potential_A": [[-3.78, 7.79, 7.52], [-3.78, 4.0, 8.01], [-1.26, 5.95, 8.66], [-3.78, 1.11, 9.07], [-1.26, 9.01, 9.76], [-1.25, 3.03, 10.65], [-3.78, 6.54, 11.11], [-3.78, 0.69, 12.21], [-1.26, 8.49, 12.92], [-3.78, 3.72, 12.92], [-1.26, 5.44, 13.65], [-1.26, 1.75, 14.72], [-3.78, 7.78, 15.07], [-3.78, 4.09, 16.14], [-1.26, 5.81, 16.87], [-3.78, 1.04, 16.88], [-1.26, 8.85, 17.61], [-1.26, 3.01, 18.67], [-3.78, 6.52, 19.03], [-3.78, 0.68, 20.09], [-1.26, 8.49, 20.82], [-3.78, 3.72, 20.83], [-1.26, 5.44, 21.56], [-1.26, 1.75, 22.62], [-3.78, 7.78, 22.98], [-3.78, 4.09, 24.04], [-1.26, 5.81, 24.78], [-3.78, 1.04, 24.78], [-1.27, 8.84, 25.52], [-1.25, 3.04, 26.61], [-3.79, 6.49, 27.12], [-3.78, 0.58, 27.92], [-1.3, 8.46, 28.66], [-3.8, 3.62, 29.13], [-1.25, 5.58, 29.78], [-1.22, 1.78, 30.09], [-8.82, 7.79, 7.52], [-8.82, 4.0, 8.01], [-6.3, 5.95, 8.66], [-8.82, 1.11, 9.07], [-6.3, 9.01, 9.76], [-6.3, 3.03, 10.65], [-8.82, 6.54, 11.11], [-8.82, 0.69, 12.21], [-6.3, 8.49, 12.92], [-8.82, 3.72, 12.92], [-6.3, 5.44, 13.65], [-6.3, 1.75, 14.72], [-8.82, 7.78, 15.07], [-8.82, 4.09, 16.14], [-6.3, 5.81, 16.87], [-8.82, 1.04, 16.88], [-6.3, 8.85, 17.61], [-6.3, 3.01, 18.67], [-8.82, 6.52, 19.03], [-8.82, 0.68, 20.09], [-6.3, 8.49, 20.82], [-8.82, 3.72, 20.83], [-6.3, 5.44, 21.56], [-6.3, 1.75, 22.62], [-8.82, 7.78, 22.98], [-8.82, 4.09, 24.04], [-6.3, 5.81, 24.78], [-8.82, 1.04, 24.78], [-6.3, 8.84, 25.53], [-6.3, 3.05, 26.62], [-8.81, 6.47, 27.08], [-8.82, 0.52, 27.91], [-6.27, 8.45, 28.69], [-8.82, 3.62, 28.91], [-6.34, 5.58, 29.84], [-6.35, 1.79, 30.1], [-9.85, 1.3, 52.96], [-2.58, 8.45, 52.83], [-7.76, 8.45, 52.61], [-5.48, 1.3, 52.7], [-7.56, 3.68, 49.5], [-0.27, 1.3, 49.49], [-5.28, 1.3, 49.49], [-3.05, 8.45, 49.37], [-5.23, 1.31, 46.24], [-8.01, 8.44, 46.13], [-2.97, 8.43, 46.12], [-0.71, 1.27, 46.01], [-2.94, 3.69, 42.93], [-5.73, 1.29, 42.81], [-0.68, 1.28, 42.81], [-8.51, 8.41, 42.69], [-0.66, 1.31, 39.61], [-3.44, 8.44, 39.5], [-8.48, 8.43, 39.49], [-6.22, 1.27, 39.38], [-8.38, 3.66, 36.27], [-1.09, 1.24, 36.28], [-6.14, 1.27, 36.21], [-3.88, 8.4, 35.87], [-6.02, 1.29, 33.01], [-8.82, 8.41, 32.54], [-3.76, 8.42, 32.65], [-1.58, 1.27, 32.99], [-9.85, 6.07, 52.96], [-2.58, 3.69, 52.83], [-7.76, 3.69, 52.61], [-5.48, 6.07, 52.7], [-7.56, 8.45, 49.5], [-0.27, 6.06, 49.49], [-5.28, 6.07, 49.49], [-3.05, 3.68, 49.37], [-5.23, 6.08, 46.24], [-8.01, 3.67, 46.13], [-2.97, 3.67, 46.12], [-0.71, 6.03, 46.01], [-2.94, 8.46, 42.93], [-5.73, 6.06, 42.81], [-0.68, 6.05, 42.81], [-8.51, 3.65, 42.69], [-0.66, 6.08, 39.61], [-3.44, 3.67, 39.5], [-8.48, 3.67, 39.49], [-6.22, 6.03, 39.38], [-8.39, 8.43, 36.2], [-1.07, 6.05, 36.2], [-6.16, 6.05, 36.18], [-3.89, 3.68, 36.03], [-6.03, 6.04, 32.88], [-8.87, 3.7, 32.9], [-3.74, 3.69, 32.84], [-1.56, 6.05, 32.79]], "relaxed_positions_A": [[-3.78, 7.79, 7.52], [-3.78, 4.0, 8.01], [-1.26, 5.95, 8.66], [-3.78, 1.11, 9.07], [-1.26, 9.01, 9.76], [-1.25, 3.03, 10.65], [-3.78, 6.54, 11.11], [-3.78, 0.69, 12.21], [-1.26, 8.49, 12.92], [-3.78, 3.72, 12.92], [-1.26, 5.44, 13.65], [-1.26, 1.75, 14.72], [-3.78, 7.78, 15.07], [-3.78, 4.09, 16.14], [-1.26, 5.81, 16.87], [-3.78, 1.04, 16.88], [-1.26, 8.85, 17.61], [-1.26, 3.01, 18.67], [-3.78, 6.52, 19.03], [-3.78, 0.68, 20.09], [-1.26, 8.49, 20.82], [-3.78, 3.72, 20.83], [-1.26, 5.44, 21.56], [-1.26, 1.75, 22.62], [-3.78, 7.78, 22.98], [-3.78, 4.09, 24.04], [-1.26, 5.81, 24.78], [-3.78, 1.04, 24.78], [-1.27, 8.83, 25.53], [-1.24, 3.03, 26.58], [-3.79, 6.48, 27.12], [-3.78, 0.58, 27.96], [-1.29, 8.46, 28.69], [-3.81, 3.63, 29.18], [-1.25, 5.58, 29.78], [-1.22, 1.81, 30.08], [-8.82, 7.79, 7.52], [-8.82, 4.0, 8.01], [-6.3, 5.95, 8.66], [-8.82, 1.11, 9.07], [-6.3, 9.01, 9.76], [-6.3, 3.03, 10.65], [-8.82, 6.54, 11.11], [-8.82, 0.69, 12.21], [-6.3, 8.49, 12.92], [-8.82, 3.72, 12.92], [-6.3, 5.44, 13.65], [-6.3, 1.75, 14.72], [-8.82, 7.78, 15.07], [-8.82, 4.09, 16.14], [-6.3, 5.81, 16.87], [-8.82, 1.04, 16.88], [-6.3, 8.85, 17.61], [-6.3, 3.01, 18.67], [-8.82, 6.52, 19.03], [-8.82, 0.68, 20.09], [-6.3, 8.49, 20.82], [-8.82, 3.72, 20.83], [-6.3, 5.44, 21.56], [-6.3, 1.75, 22.62], [-8.82, 7.78, 22.98], [-8.82, 4.09, 24.04], [-6.3, 5.81, 24.78], [-8.82, 1.04, 24.78], [-6.29, 8.83, 25.54], [-6.32, 3.05, 26.59], [-8.83, 6.44, 27.07], [-8.82, 0.53, 27.93], [-6.26, 8.45, 28.74], [-8.83, 3.63, 28.92], [-6.35, 5.56, 29.83], [-6.37, 1.83, 30.09], [-9.71, 1.3, 52.89], [-2.45, 8.45, 52.77], [-7.62, 8.45, 52.54], [-5.35, 1.3, 52.63], [-7.43, 3.69, 49.43], [-0.14, 1.3, 49.42], [-5.15, 1.3, 49.42], [-2.92, 8.45, 49.3], [-5.1, 1.31, 46.17], [-7.88, 8.44, 46.06], [-2.83, 8.43, 46.06], [-0.57, 1.27, 45.94], [-2.81, 3.7, 42.86], [-5.6, 1.29, 42.74], [-0.55, 1.29, 42.74], [-8.37, 8.42, 42.63], [-0.53, 1.31, 39.55], [-3.31, 8.44, 39.43], [-8.35, 8.43, 39.43], [-6.09, 1.27, 39.31], [-8.32, 3.66, 36.25], [-1.06, 1.25, 36.22], [-6.08, 1.27, 36.16], [-3.89, 8.41, 35.83], [-6.04, 1.28, 33.0], [-8.86, 8.41, 32.39], [-3.8, 8.42, 32.58], [-1.64, 1.27, 32.97], [-9.71, 6.07, 52.89], [-2.45, 3.69, 52.77], [-7.62, 3.69, 52.54], [-5.35, 6.07, 52.63], [-7.43, 8.45, 49.43], [-0.14, 6.06, 49.42], [-5.15, 6.07, 49.42], [-2.92, 3.68, 49.3], [-5.1, 6.08, 46.17], [-7.88, 3.68, 46.06], [-2.83, 3.67, 46.06], [-0.57, 6.03, 45.94], [-2.81, 8.46, 42.86], [-5.6, 6.06, 42.74], [-0.55, 6.05, 42.74], [-8.37, 3.65, 42.63], [-0.53, 6.08, 39.55], [-3.31, 3.68, 39.43], [-8.35, 3.67, 39.43], [-6.09, 6.03, 39.31], [-8.32, 8.43, 36.2], [-1.06, 6.06, 36.14], [-6.09, 6.05, 36.11], [-3.9, 3.67, 35.99], [-6.06, 6.03, 32.88], [-8.89, 3.7, 32.88], [-3.77, 3.69, 32.78], [-1.62, 6.05, 32.78]], "largest_force_eV_per_A": 0.02}, "notes_on_the_results": {"warnings": ["In r²SCAN's narrower gaps the two crystals' bands overlap, so charge that passes between them may make the offsets too small."]}, "run_times": ["structure search with the learned potential PET-MAD and D3 (128 atoms): 150 s on 16 vCPUs (AMD EPYC).", "r²SCAN+rVV10 potentials and edges of a bulk crystal in our DFT code, 2 runs (4 to 12 atoms): 7 s each on 16 vCPUs (AMD EPYC, Intel Xeon).", "HSE06 band edges of a bulk crystal in our DFT code (12 atoms): 13 s on 16 vCPUs (AMD EPYC).", "HSE06 band edges of a bulk crystal in our DFT code (4 atoms): 36 s on 16 vCPUs (AMD EPYC).", "r²SCAN+rVV10 relaxation of a slab in our DFT code, 3 runs (56 to 128 atoms): 36 to 362 s each on 16 vCPUs (AMD EPYC).", "r²SCAN+rVV10 single point of a slab in our DFT code, 3 runs (56 to 128 atoms): 30 to 138 s each on 16 vCPUs (AMD EPYC)."]}